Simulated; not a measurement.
{"material": "P6₃/m Si₃N₄(10-10) on P2₁/c Ca₃WO₆(10-1)", "family": "junctions of semiconductors and insulators", "design": {"substrate": "Ca3WO6", "film": "Si3N4", "fit": 1}, "method": "One abrupt interface between two stoichiometric slabs in vacuum, at 0 K, with the film strained to the substrate. Indices are on the axes of each space group's standard setting. Each crystal was relaxed beforehand in r²SCAN+rVV10 in VASP. The learned potential PET-MAD ranked its faces and endings, and with D3 chose the arrangement, and but for magnetic metals and some other magnets set the film's thinning and inner displacements and each slab's far face, which DFT holds as they are. r²SCAN+rVV10 in our DFT code (PAW, 480 eV, dipole correction) relaxed up to 6 Å on each side of the interface, and the same atoms of each slab alone, for up to three pairs of endings. The values are those of the pair with the highest work of separation less the cost of its two cuts, which is the potential's less what the bare slabs gain in DFT. Band edges are those of the unstrained bulk crystals in HSE06, plus any spin–orbit shift from r²SCAN in VASP, lined up by the atoms' potentials in each slab's middle, and followed to the interface along any field there.", "check_against_measurements": {"summary": "The valence offsets were compared with published measurements on 103 pairs, whatever face was measured, and the conduction offsets on 40, many of them derived from measured gaps. They were 0.91 and 0.93 eV off (root mean square). Half of the valence offsets were within 0.38 eV, but 19 missed by over 1 eV, and the worst by 3.9 eV. Sorted afterwards, those with a face that is said to be made neutral by a partly filled plane, or with a warning of a field, did no better than predicting no change, and those with a gap of over 6 eV were about 1.2 eV off. The work and the dipole are unchecked. About a fifth of the library was added after this comparison: most of its magnets, ordered alloys and semimetals, every crystal of over 24 atoms, and those with Pr, Nd or a noble gas.", "properties": {"valence offset": {"bar": "missed, with a mean error in a change of 0.92 eV, against a bar of 0.35 and 1.76 for predicting no change", "least_change_taken_as_resolved": "0.95 eV"}, "conduction offset": {"bar": "missed, with a mean error in a change of 0.70 eV, against a bar of 0.35 and 1.42 for predicting no change", "least_change_taken_as_resolved": "0.95 eV"}}}, "warnings": ["Nothing tests how far the two crystals would react in time, or whether this interface could be grown. Other faces, endings or oxygen contents can give very different values."], "caution": "Some of these results are doubtful; see the notes after them.", "substrate": {"formula": "Ca3WO6", "space_group": "P2_1/c", "lattice_lengths_A": [5.518, 5.811, 9.664], "face": "(10-1)", "cells_in_the_ending": 1, "outer_planes_before_relaxing": "O, O₂ at 0.8 Å, Ca₃W at 1.6 Å, O₂ at 2.3 Å (the cut goes through a plane of O₂, and leaves it partly filled, with O)", "on_the_relaxed_bare_face": "each element's outermost atom lies at a depth of 0.0 Å for O, 1.3 Å for W and 1.5 Å for Ca", "hse06_gap_eV": 4.62, "r2scan_rvv10_gap_without_spin_orbit_coupling_eV": 3.63, "spin_orbit_coupling_included": true, "bare_ionisation_energy_eV": 7.51, "bare_electron_affinity_eV": 2.89}, "film": {"formula": "Si3N4", "space_group": "P6_3/m", "lattice_lengths_A": [7.597, 7.597, 2.903], "face": "(10-10)", "cells_in_the_ending": 1, "outer_planes_before_relaxing": "Si, N₃ at 0.6 Å, Si at 1.1 Å, Si at 1.5 Å", "on_the_relaxed_bare_face": "each element's outermost atom lies at a depth of 0.0 Å for N and 0.2 Å for Si", "note": "The lattice lengths are the unstrained crystal's, and the bare levels the strained film's.", "hse06_gap_eV": 5.79, "r2scan_rvv10_gap_without_spin_orbit_coupling_eV": 4.97, "spin_orbit_coupling_included": false, "bare_ionisation_energy_eV": 7.01, "bare_electron_affinity_eV": 1.22}, "fit": "2 cells of Si₃N₄(10-10) on 1 of Ca₃WO₆(10-1), with [0001] along [010], in 46.3 Å² and 154 atoms; the film is strained by +4.9% and +0.1% in the plane and −2.1% along its normal", "values": {"valence_offset_eV": 1.91, "conduction_offset_eV": 3.08, "work_of_separation_J_per_m2": 2.72, "shortest_distance_across_A": 1.65, "interface_dipole_eV": 1.41, "alignment": "staggered (type II), with the lower conduction edge in Ca₃WO₆ and the higher valence edge in Si₃N₄"}, "standard_errors": {}, "definitions": {"valence_offset_eV": "The film's valence edge less the substrate's.", "conduction_offset_eV": "The film's conduction edge less the substrate's.", "work_of_separation_J_per_m2": "The energy to part the interface into two relaxed slabs, with the film still strained.", "shortest_distance_across_A": "The shortest distance between an atom of the substrate and one of the film.", "interface_dipole_eV": "How far joining raises the film's levels against the substrate's, from where a common vacuum level puts them."}, "search": ["the learned potential PET-MAD, with D3's dispersion, relaxed 32 placings of 2 pairs of endings, and has a work of separation of 2.74 J/m² for this one", "Ca₃WO₆ ends, before relaxing and in one cell of its face, in O, O₂ at 0.8 Å, Ca₃W at 1.6 Å, O₂ at 2.3 Å (the cut goes through a plane of O₂, and leaves it partly filled, with O)", "Si₃N₄ ends, before relaxing and in one cell of its face, in Si, N₃ at 0.6 Å, Si at 1.1 Å, Si at 1.5 Å"], "other_endings": ["in the same DFT with Ca₃WO₆ ending in O₂, O at 0.5 Å, Ca₃W at 1.2 Å, O₂ at 2.0 Å, which ranks 0.53 J/m² behind: valence offset +1.12 eV, conduction offset +2.29 eV, dipole +0.91 eV and work of separation 2.09 J/m², with a bare ionisation energy of 7.21 eV for Ca₃WO₆ and Si–O nearest across (its joined cell's furthest atom, of Ca, moved 1.66 Å; less sure, for states deep in a bare slab's gap and a rearranged joined cell)"], "bonding": "shortest distance across 1.65 Å (Si–O, the film's atom first); contacts within 1.17 times their covalent radii and 0.7 Å of both atoms' shortest: Si–O 4.3 per nm² at 1.65–1.68 Å, N–Ca 6.5 per nm² at 2.38–2.85 Å", "structure": {"cell_A": [[5.811, 0.0, 0.0], [0.0, 7.967, 0.0], [0.0, 0.0, 51.2]], "symbols": "O O O Ca Ca W Ca O O O O O O Ca Ca W Ca O O O O O O Ca Ca W Ca O O O O O O Ca Ca W Ca O O O O O O Ca Ca W Ca O O O O O O Ca Ca W Ca O O O O O O Ca Ca W Ca O O O Si N N N Si Si N N Si Si N N N Si Si N N N Si Si N N Si Si N N N Si Si N N N Si Si N N Si Si N N N Si Si N N N Si Si N N Si Si N N N Si Si N N N Si Si N N Si Si N N N Si Si N N N Si Si N N Si Si N N N Si", "substrate_atoms": 70, "positions_from_the_learned_potential_A": [[4.68, 3.48, 6.64], [1.68, 3.55, 7.24], [0.28, 5.78, 7.61], [3.29, 2.33, 8.18], [5.71, 7.86, 8.25], [0.02, 3.93, 7.91], [2.48, 5.66, 8.43], [5.58, 2.06, 8.64], [4.19, 4.35, 9.12], [3.7, 7.56, 9.09], [1.03, 4.24, 9.73], [1.22, 7.36, 9.97], [2.59, 1.75, 10.27], [5.49, 5.73, 10.75], [2.88, 3.92, 10.96], [2.88, 7.93, 10.84], [0.32, 2.08, 10.84], [3.21, 6.12, 11.43], [4.51, 0.48, 11.69], [4.78, 3.5, 12.09], [1.89, 0.33, 12.43], [1.6, 3.34, 12.7], [0.31, 5.71, 12.98], [3.25, 1.88, 13.53], [0.0, 7.9, 13.62], [0.0, 3.92, 13.62], [2.56, 5.96, 13.71], [5.5, 2.12, 14.26], [4.21, 4.49, 14.54], [3.92, 7.5, 14.81], [1.02, 4.33, 15.19], [1.3, 7.34, 15.46], [2.59, 1.74, 15.74], [5.46, 5.88, 16.29], [2.91, 3.93, 16.38], [2.91, 7.92, 16.38], [0.35, 1.99, 16.47], [3.22, 6.13, 17.02], [4.51, 0.52, 17.3], [4.8, 3.54, 17.57], [1.89, 0.36, 17.95], [1.6, 3.38, 18.22], [0.31, 5.74, 18.5], [3.25, 1.91, 19.04], [0.0, 7.93, 19.14], [0.0, 3.95, 19.14], [2.56, 5.99, 19.23], [5.5, 2.16, 19.78], [4.21, 4.52, 20.05], [3.92, 7.54, 20.33], [1.05, 4.44, 20.65], [1.28, 7.51, 21.11], [2.69, 1.72, 21.35], [5.46, 5.99, 21.76], [2.9, 3.92, 21.77], [2.98, 7.93, 21.99], [0.35, 1.77, 21.91], [3.14, 6.07, 22.5], [4.65, 0.27, 22.82], [4.94, 3.8, 22.7], [2.09, 0.29, 23.74], [1.57, 3.19, 23.44], [0.31, 5.78, 24.04], [2.93, 2.18, 25.22], [0.01, 0.06, 24.92], [0.05, 3.88, 24.24], [2.58, 6.0, 24.66], [5.27, 2.22, 24.8], [4.31, 4.44, 25.49], [1.51, 4.15, 25.65], [0.05, 4.64, 44.33], [1.5, 0.49, 44.56], [1.5, 5.48, 44.34], [0.05, 2.99, 44.3], [1.5, 1.99, 43.91], [1.5, 7.2, 43.52], [0.05, 6.99, 42.57], [1.5, 2.0, 42.15], [0.05, 1.97, 41.21], [0.05, 6.87, 40.84], [1.5, 5.99, 40.41], [0.05, 3.49, 40.31], [0.05, 0.53, 40.19], [1.5, 4.33, 39.82], [0.05, 0.72, 38.46], [1.5, 4.52, 38.09], [1.5, 1.58, 37.98], [0.05, 7.04, 37.85], [1.5, 6.15, 37.43], [1.5, 3.1, 37.07], [0.05, 3.09, 36.12], [1.5, 5.94, 35.71], [0.05, 5.94, 34.76], [0.05, 2.89, 34.4], [1.5, 2.0, 33.98], [0.05, 7.46, 33.86], [0.05, 4.52, 33.74], [1.5, 0.35, 33.37], [0.05, 4.71, 32.02], [1.5, 0.53, 31.66], [1.51, 5.56, 31.53], [0.04, 3.05, 31.44], [1.5, 2.16, 31.01], [1.51, 7.08, 30.61], [0.06, 7.06, 29.67], [1.49, 1.96, 29.3], [0.04, 1.97, 28.34], [0.06, 7.1, 27.93], [1.52, 6.19, 27.39], [0.0, 3.68, 27.74], [0.07, 0.67, 27.25], [1.48, 4.43, 27.27], [2.96, 4.64, 44.33], [4.4, 0.49, 44.56], [4.41, 5.48, 44.34], [2.95, 2.99, 44.3], [4.41, 1.99, 43.91], [4.41, 7.2, 43.52], [2.96, 6.99, 42.57], [4.41, 2.0, 42.15], [2.95, 1.97, 41.21], [2.95, 6.87, 40.84], [4.41, 5.99, 40.41], [2.96, 3.49, 40.31], [2.96, 0.53, 40.19], [4.41, 4.33, 39.82], [2.95, 0.72, 38.46], [4.41, 4.52, 38.09], [4.41, 1.58, 37.98], [2.95, 7.04, 37.85], [4.41, 6.15, 37.43], [4.41, 3.1, 37.07], [2.95, 3.09, 36.12], [4.41, 5.94, 35.71], [2.95, 5.94, 34.76], [2.95, 2.89, 34.4], [4.4, 2.0, 33.98], [2.96, 7.46, 33.86], [2.95, 4.52, 33.74], [4.41, 0.35, 33.37], [2.95, 4.71, 32.02], [4.41, 0.52, 31.66], [4.4, 5.56, 31.52], [2.95, 3.05, 31.43], [4.41, 2.16, 31.02], [4.41, 7.08, 30.61], [2.95, 7.1, 29.65], [4.41, 1.93, 29.32], [2.96, 1.97, 28.38], [2.96, 7.15, 27.89], [4.4, 6.21, 27.42], [2.96, 3.65, 27.7], [2.96, 0.74, 27.2], [4.39, 4.48, 27.17]], "relaxed_positions_A": [[4.68, 3.48, 6.64], [1.68, 3.55, 7.24], [0.28, 5.78, 7.61], [3.29, 2.33, 8.18], [5.71, 7.86, 8.25], [0.02, 3.93, 7.91], [2.48, 5.66, 8.43], [5.58, 2.06, 8.64], [4.19, 4.35, 9.12], [3.7, 7.56, 9.09], [1.03, 4.24, 9.73], [1.22, 7.36, 9.97], [2.59, 1.75, 10.27], [5.49, 5.73, 10.75], [2.88, 3.92, 10.96], [2.88, 7.93, 10.84], [0.32, 2.08, 10.84], [3.21, 6.12, 11.43], [4.51, 0.48, 11.69], [4.78, 3.5, 12.09], [1.89, 0.33, 12.43], [1.6, 3.34, 12.7], [0.31, 5.71, 12.98], [3.25, 1.88, 13.53], [0.0, 7.9, 13.62], [0.0, 3.92, 13.62], [2.56, 5.96, 13.71], [5.5, 2.12, 14.26], [4.21, 4.49, 14.54], [3.92, 7.5, 14.81], [1.02, 4.33, 15.19], [1.3, 7.34, 15.46], [2.59, 1.74, 15.74], [5.46, 5.88, 16.29], [2.91, 3.93, 16.38], [2.91, 7.92, 16.38], [0.35, 1.99, 16.47], [3.22, 6.13, 17.02], [4.51, 0.52, 17.3], [4.8, 3.54, 17.57], [1.89, 0.36, 17.95], [1.6, 3.38, 18.22], [0.31, 5.74, 18.5], [3.25, 1.91, 19.04], [0.0, 7.93, 19.14], [0.0, 3.95, 19.14], [2.56, 5.99, 19.23], [5.5, 2.16, 19.78], [4.21, 4.52, 20.05], [3.92, 7.54, 20.33], [1.06, 4.44, 20.64], [1.28, 7.51, 21.08], [2.68, 1.72, 21.33], [5.45, 5.99, 21.77], [2.9, 3.92, 21.79], [2.97, 7.93, 21.99], [0.35, 1.77, 21.93], [3.12, 6.07, 22.49], [4.65, 0.26, 22.81], [4.96, 3.8, 22.68], [2.07, 0.29, 23.71], [1.58, 3.19, 23.45], [0.29, 5.79, 24.04], [2.92, 2.19, 25.25], [-0.02, 0.06, 24.96], [0.05, 3.88, 24.25], [2.57, 6.01, 24.67], [5.26, 2.22, 24.78], [4.32, 4.43, 25.5], [1.5, 4.15, 25.65], [0.05, 4.64, 44.34], [1.5, 0.49, 44.57], [1.5, 5.48, 44.36], [0.05, 2.99, 44.31], [1.5, 1.99, 43.92], [1.5, 7.2, 43.53], [0.05, 6.99, 42.58], [1.5, 2.0, 42.16], [0.05, 1.97, 41.22], [0.05, 6.87, 40.85], [1.5, 5.99, 40.42], [0.05, 3.49, 40.32], [0.05, 0.53, 40.2], [1.51, 4.33, 39.83], [0.05, 0.72, 38.47], [1.5, 4.52, 38.1], [1.5, 1.58, 37.99], [0.05, 7.04, 37.86], [1.5, 6.15, 37.44], [1.5, 3.1, 37.08], [0.05, 3.09, 36.14], [1.5, 5.94, 35.72], [0.05, 5.94, 34.77], [0.05, 2.89, 34.41], [1.5, 2.0, 33.99], [0.05, 7.46, 33.87], [0.05, 4.52, 33.75], [1.51, 0.35, 33.38], [0.05, 4.71, 32.03], [1.5, 0.53, 31.66], [1.51, 5.56, 31.53], [0.05, 3.05, 31.44], [1.5, 2.16, 31.02], [1.51, 7.08, 30.62], [0.06, 7.05, 29.67], [1.5, 1.96, 29.31], [0.04, 1.96, 28.35], [0.06, 7.1, 27.93], [1.52, 6.19, 27.38], [0.01, 3.68, 27.75], [0.08, 0.67, 27.26], [1.48, 4.43, 27.28], [2.96, 4.64, 44.34], [4.41, 0.49, 44.57], [4.41, 5.48, 44.36], [2.96, 2.99, 44.31], [4.41, 1.99, 43.92], [4.41, 7.2, 43.53], [2.96, 6.99, 42.58], [4.41, 2.0, 42.16], [2.96, 1.97, 41.22], [2.96, 6.87, 40.85], [4.41, 5.99, 40.42], [2.96, 3.49, 40.32], [2.96, 0.53, 40.2], [4.41, 4.33, 39.83], [2.96, 0.72, 38.47], [4.41, 4.52, 38.1], [4.41, 1.58, 37.99], [2.96, 7.04, 37.86], [4.41, 6.15, 37.44], [4.41, 3.1, 37.08], [2.96, 3.09, 36.14], [4.41, 5.94, 35.72], [2.96, 5.94, 34.77], [2.95, 2.89, 34.41], [4.41, 2.0, 33.99], [2.96, 7.46, 33.87], [2.96, 4.52, 33.75], [4.41, 0.35, 33.38], [2.96, 4.71, 32.03], [4.41, 0.52, 31.66], [4.41, 5.56, 31.53], [2.96, 3.05, 31.44], [4.41, 2.16, 31.02], [4.41, 7.08, 30.61], [2.95, 7.1, 29.65], [4.41, 1.93, 29.32], [2.96, 1.97, 28.39], [2.96, 7.15, 27.89], [4.4, 6.22, 27.41], [2.96, 3.64, 27.69], [2.96, 0.74, 27.19], [4.4, 4.48, 27.18]], "largest_force_eV_per_A": 0.053}, "notes_on_the_results": {"warnings": ["Ca₃WO₆'s bare levels, and so the dipole, are those of its partly filled plane, and may be far from a real surface's. So may the line-up, where the crystals hardly bond.", "The slab of Si₃N₄ carries a field, by which its levels are put 0.13 eV higher at the interface than in its middle. The values are less sure for that.", "Alone, the slab of Si₃N₄ has states deep in its gap, as a face that isn't fully reconstructed does. Its bare levels, the dipole and the work may therefore be far from a real surface's, and so may the line-up where the crystals hardly bond."]}, "run_times": ["structure search with the learned potential PET-MAD and D3 (154 atoms): 573 s on 16 vCPUs (AMD EPYC).", "r²SCAN+rVV10 potentials and edges of a bulk crystal in our DFT code, 2 runs (14 to 20 atoms): 7 to 10 s each on 16 vCPUs (AMD EPYC, Intel Xeon).", "HSE06 band edges of a bulk crystal in our DFT code (20 atoms): 14 s on 60 vCPUs (Intel Xeon).", "HSE06 band edges of a bulk crystal in our DFT code (14 atoms): 12 s on 16 vCPUs (AMD EPYC).", "r²SCAN+rVV10 relaxation of a slab in our DFT code, 5 runs (70 to 154 atoms): 75 to 453 s each on 16 vCPUs (AMD EPYC).", "r²SCAN+rVV10 single point of a slab in our DFT code, 5 runs (70 to 154 atoms): 35 to 187 s each on 16 vCPUs (AMD EPYC, Intel Xeon)."]}